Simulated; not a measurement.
{"property": "nucleation of a metal on a surface: a small cluster, flat against heaped", "metal": "Rh", "atoms": 3, "substrate": "hydroxylated α-Al₂O₃(0001), with 15.3 bridging OH per nm²", "series": ["Rh clusters on hydroxylated α-Al₂O₃(0001), with 15.3 bridging OH per nm², by the number of atoms", "Clusters of 3 atoms on hydroxylated α-Al₂O₃(0001), with 15.3 bridging OH per nm², by the metal", "Clusters of 3 Rh atoms, by the substrate"], "slab": "The slab was cut from the bulk crystal, with 4 Al–O₃–Al layers, of which the lowest is held. Each outer Al was replaced by three H. Its back is bare and relaxed. Its cell has 154 atoms.", "method": "Plane-wave PAW DFT, with a dipole correction, a 2×2 k-mesh and 0.03 eV of Gaussian smearing, from which the energies are extrapolated to none. r²SCAN+rVV10 (cutoff 570 eV) chose the structures. PBEsol (510 eV) and rev-vdW-DF2 (510 eV) relaxed those again wherever they give a value, with no wider search. All are on r²SCAN+rVV10's lattice. In the DFT code each final energy had a search for lower electronic states with collinear spins, which doesn't try every magnetic order. There is no spin–orbit, zero-point or thermal term, and no vibrations were calculated. The free atom is in each method's lowest state, which needn't be the real atom's.", "search": "The learned potentials PET-MAD-S v1.6.0 and PET-OMat-S v1.0.0 (with D3) and a third one relaxed 370 random, grown and altered starts, and any that split or came within 4.3 Å of its periodic image was dropped. r²SCAN+rVV10 at 450 eV on a 1×1 k-mesh shifted off Γ began to relax 16 of their low structures, and went on with 8, of which 4 had the full settings. A potential also chose some of the relaxations' steps, but every structure here ends on DFT's own forces (at most 0.06 eV/Å, or 0.08 in the other relaxed methods). In PBEsol the lone adatom is a lower one, at another site or spin than the one that is printed, from a separate search for its diffusion in the same cell. The clusters had no such search, so that is left out of the agreement on the binding's sign.", "definitions": "A cluster is heaped if an atom sits on top of others, or stands over 1.2 Å above one and clearly further from the slab, so an upright one counts. Any other is called flat, and can be tilted, puckered or even three-dimensional. Either may be a saddle. One under which a bond of the slab has parted counts apart, as reacted. Reactions, alloying and defects weren't searched for. But for their difference, the energies are of the lower of flat and heaped, and a positive binding is a gain.", "known_errors": "This method missed our own marks against measurements. In r²SCAN+rVV10, dimers' binding on metals had a median error of 47% (0.09 eV; always guessing the measured median gives 34%), too strong in 6 of 14, with the right sign in 10 of 11 changes over 0.1 eV. Lone atoms' binding, nearly all on metals, had a median error of 26% (0.53 eV; always guessing the measured median gives 15%), too strong in 21 of 26, with the right sign in 48 of 62 changes over 0.1 eV. Whether the flat cluster of six is the lower gave the observed wetting in 50 of 59 pairs, and wrongly said 'wets' in 9 and 'does not wet' in 0, while guessing that metals alone are wetted gets 50. No nitride, silica or passivated face was among these. A search of twice the effort from another seed, on 25 random pairs of this sort, ended over 0.1 eV lower for 8 of 129 structures and as much higher for 1 (by at most 1.2 eV, or 11% of that one's binding against free atoms). It found 6 forms that the first hadn't, and missed 3. With a denser mesh (and a metal one layer thicker) or a wider sheet, the binding per atom of 12 clusters of four against free atoms moved by at most 0.09 eV (2%). Heaped less flat moved by at most 0.11 eV (10% of its mean size), but for one case whose new search missed the lowest heap, by 2.0 eV.", "doubts": ["Some of these results are doubtful; see the notes after them."], "note": "Its flat form's atoms differ in height by 1.1 Å, so that form isn't a level layer.", "energies_eV": {"heaped less flat, for the whole cluster (positive if flat is lower)": {"r²SCAN+rVV10": -0.55}, "binding per atom, against lone adatoms": {"r²SCAN+rVV10": 1.45, "PBEsol": 1.62, "rev-vdW-DF2": 1.52}, "binding of the last atom, against a lone adatom": {"r²SCAN+rVV10": 2.52, "PBEsol": 2.89, "rev-vdW-DF2": 2.59}, "energy per atom over the bulk metal": {"r²SCAN+rVV10": 3.24, "PBEsol": 3.46, "rev-vdW-DF2": 3.22}, "binding per atom, against free atoms": {"r²SCAN+rVV10": 2.55, "PBEsol": 3.21, "rev-vdW-DF2": 2.9}}, "agreement_on_the_sign": {"binding per atom, against lone adatoms": "all 2 methods agree"}, "changes_of_form": ["In PBEsol the flat cluster became heaped.", "In rev-vdW-DF2 the flat cluster became heaped."], "structures_in_r²SCAN+rVV10": {"surface_cell_ang": [[12.58, 0.0], [-6.29, 10.89]], "flat": {"shape": "planar", "raised_atoms": 0, "distances_between_neighbours_ang": [2.31, 2.33], "each_atom's_nearest_in_the_slab_ang": ["O 2.17", "H 2.61, H 2.75", "O 2.17, H 2.29, H 2.38"], "heights_over_the_clean_slab's_highest_atom_but_H_ang": [2.13, 3.16, 2.1], "largest_move_of_a_slab_atom_but_H_ang": 0.09, "bader_charge_e": -0.03, "atoms'_Hirshfeld_moments_muB": [1.5, 1.9, 1.5], "moment_of_the_cell_muB": 5.0, "highest_filled_and_lowest_empty_level_on_the_mesh_from_the_vacuum_eV": [-4.16, -3.3], "binding_within_the_cluster_lifted_off_and_frozen_eV": 4.67, "binding_of_that_frozen_cluster_to_the_slab_eV": 2.43, "distance_to_its_periodic_image_ang": 9.1, "atoms_from_its_middle_ang": ["Rh -0.51 1.90 -0.34", "Rh 0.45 0.07 0.70", "Rh 0.05 -1.97 -0.36"], "nearest_slab_atoms_ang": ["O 0.53 -2.17 -2.46", "O -0.37 2.46 -2.43", "H -0.97 -0.35 -1.62", "H -1.95 -2.25 -1.62", "H 1.29 -1.55 -2.53", "H -2.73 2.00 -1.61", "H 0.41 3.07 -2.48", "H 1.60 0.53 -1.60", "H -1.82 4.25 -1.61", "O -2.07 -2.61 -2.51", "O -1.18 -0.17 -2.56", "Al -0.01 0.91 -3.41", "O -2.96 2.04 -2.55", "O 1.52 0.45 -2.57"]}, "heaped": {"shape": "planar", "raised_atoms": 1, "distances_between_neighbours_ang": [2.34, 2.34, 2.6], "each_atom's_nearest_in_the_slab_ang": ["H 3.49", "H 2.19, O 2.30, H 2.47", "H 2.35, O 2.36, H 2.51, H 2.58"], "heights_over_the_clean_slab's_highest_atom_but_H_ang": [4.07, 2.13, 2.14], "largest_move_of_a_slab_atom_but_H_ang": 0.1, "bader_charge_e": 0.0, "atoms'_Hirshfeld_moments_muB": [1.8, 1.5, 1.6], "moment_of_the_cell_muB": 5.0, "highest_filled_and_lowest_empty_level_on_the_mesh_from_the_vacuum_eV": [-4.09, -3.38], "binding_within_the_cluster_lifted_off_and_frozen_eV": 5.65, "binding_of_that_frozen_cluster_to_the_slab_eV": 2.0, "distance_to_its_periodic_image_ang": 10.2, "atoms_from_its_middle_ang": ["Rh -0.07 0.09 1.29", "Rh 1.02 0.80 -0.65", "Rh -0.95 -0.90 -0.64"], "nearest_slab_atoms_ang": ["H -0.69 1.23 -1.95", "O 1.75 1.54 -2.70", "H -1.04 -0.87 -2.98", "O -1.77 -1.49 -2.77", "H 1.24 -1.28 -1.95", "H -3.10 0.29 -1.94", "H 2.50 2.16 -2.68", "O 1.02 -1.08 -2.87", "H 0.31 3.32 -1.92", "O -0.82 1.15 -2.92", "H 0.29 -3.29 -1.93", "H 3.84 -0.26 -1.93", "Al 2.16 0.04 -3.71"]}}, "lone_adatom": {"binding_against_the_free_atom_eV": {"r²SCAN+rVV10": 1.11, "PBEsol": 1.59, "rev-vdW-DF2": 1.37}, "in_r²SCAN+rVV10": {"each_atom's_nearest_in_the_slab_ang": ["O 2.09, H 2.30"], "heights_over_the_clean_slab's_highest_atom_but_H_ang": [2.0], "largest_move_of_a_slab_atom_but_H_ang": 0.07, "bader_charge_e": -0.02, "atoms'_Hirshfeld_moments_muB": [1.0], "moment_of_the_cell_muB": 1.0, "highest_filled_and_lowest_empty_level_on_the_mesh_from_the_vacuum_eV": [-3.63, -2.5]}}, "free_atom's_unpaired_electrons": {"r²SCAN+rVV10": 3.0, "PBEsol": 3.0, "rev-vdW-DF2": 3.0, "HSE06+D3(BJ)": 3.0}, "bulk_metal_cohesive_energy_eV": {"r²SCAN+rVV10": 5.79, "PBEsol": 6.67, "rev-vdW-DF2": 6.11}, "clean_slab_in_r²SCAN+rVV10": {"band_edges_from_the_vacuum_on_a_3x3_mesh_through_Gamma_eV": [-5.57, -0.57]}, "other_runs": "Those of the lone adatom, the clean slab and the other references are in this pair's record of two atoms, and each smaller cluster's in its own.", "notes_on_the_results": {"doubts": ["The lone adatom is only metastable. A separate search found one that stretches or opens a bond of the surface, and is more strongly bound by 0.12 eV in PBEsol (7% of its binding) and 0.44 eV in r²SCAN+rVV10 (28% of its binding)."]}, "run_times": ["relaxations with a learned potential, and not DFT, 3 runs (157 atoms): 1 to 27 s each on one shared H100.", "search for a cluster's structures on the learned potential PET-MAD-S v1.6.0 (157 atoms): 791 s on 8 vCPUs (AMD EPYC).", "search for a cluster's structures on the learned potential PET-OMat-S v1.0.0 (157 atoms): 1,939 s on 8 vCPUs (AMD EPYC).", "r²SCAN+rVV10 points of a first look at a cluster (first steps chosen on PET-MAD-S v1.6.0, corrected to them), in the DFT code, 6 runs (157 atoms): 288 to 943 s each on 8 vCPUs (AMD EPYC, Intel Xeon).", "r²SCAN+rVV10 points of a first look at a cluster (first steps chosen on PET-OMat-S v1.0.0, corrected to them), in the DFT code, 5 runs (157 atoms): 192 to 642 s each on 8 vCPUs (AMD EPYC, Intel Xeon).", "r²SCAN+rVV10 points of a first look at a cluster, in the DFT code, 5 runs (157 atoms): 195 to 550 s each on 8 vCPUs (AMD EPYC, Intel Xeon).", "r²SCAN+rVV10 points that relax a cluster (first steps chosen on PET-OMat-S v1.0.0, corrected to them), in the DFT code (157 atoms): 411 s on 8 vCPUs (AMD EPYC).", "r²SCAN+rVV10 points that relax a cluster (first steps chosen on PET-MAD-S v1.6.0, corrected to them), in the DFT code, 3 runs (157 atoms): 245 to 1,079 s each on 8 vCPUs (AMD EPYC, Intel Xeon).", "r²SCAN+rVV10 points that relax a cluster, in the DFT code, 4 runs (157 atoms): 102 to 193 s each on 8 vCPUs (AMD EPYC, Intel Xeon).", "r²SCAN+rVV10 points that relax a cluster, with the search for lower states (first steps chosen on PET-OMat-S v1.0.0, corrected to them), in the DFT code (157 atoms): 2,546 s on 16 vCPUs (AMD EPYC).", "r²SCAN+rVV10 points that relax a cluster, with the search for lower states (first steps chosen on PET-MAD-S v1.6.0, corrected to them), in the DFT code (157 atoms): 1,458 s on 16 vCPUs (Intel Xeon).", "r²SCAN+rVV10 points that relax a cluster, with the search for lower states, in the DFT code, 2 runs (157 atoms): 1,306 to 1,350 s each on 16 vCPUs (AMD EPYC, Intel Xeon).", "PBEsol points that relax a cluster, with the search for lower states (first steps chosen on PET-MAD-S v1.6.0, corrected to them), in the DFT code (157 atoms): 611 s on 16 vCPUs (Intel Xeon).", "rev-vdW-DF2 points that relax a cluster, with the search for lower states (first steps chosen on PET-MAD-S v1.6.0, corrected to them), in the DFT code (157 atoms): 702 s on 16 vCPUs (AMD EPYC).", "r²SCAN+rVV10 single points of a cluster lifted off its slab, with the search for lower states, in the DFT code, 2 runs (3 atoms): 276 to 449 s each on 8 vCPUs (AMD EPYC).", "PBEsol points that relax a cluster, with the search for lower states, in the DFT code (157 atoms): 372 s on 16 vCPUs (AMD EPYC).", "rev-vdW-DF2 points that relax a cluster, with the search for lower states, in the DFT code (157 atoms): 2,030 s on 16 vCPUs (Intel Xeon)."]}